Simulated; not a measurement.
{"formula": "Sr3BiAlO6", "space_group": "P2_1/c", "property": "lattice thermal conductivity", "of": {"temperature_K": 300}, "method": {"name": "the phonons' Boltzmann equation with three-phonon, four-phonon and isotope scattering, and wave-like tunnelling between branches, on forces from r²SCAN", "program": "The DFT code, phono3py 4.13 and FourPhonon 1.3, with our own scripts for the force constants", "known_error": "In our test of r²SCAN near 300 K on 44 crystals that are bonded in three dimensions, it lay typically 13% above single crystals' measured values and 50% above polycrystals', and one in ten was off by a factor of 2."}, "notes": ["The crystal is taken as perfectly ordered, and any mixing of its elements on one kind of site, as in a solid solution, would usually lower the conductivity, and greatly if their masses differ widely.", "The conductivity is a mean over directions, for the perfect lattice as it is at 0 K, whether or not that survives to this temperature.", "The force constants were fitted to the forces in 70 randomly displaced supercells, with Born charges found by perturbation theory with r²SCAN.", "The strongest bonds set the cubic forces' share, which says little of a loosely held atom.", "The carriers' medians are weighted by the heat that each mode carries, and that of the free path needn't be the product of the other two. These medians follow whichever modes still carry the heat, so more scattering can raise them.", "Branches are counted from the lowest at each wavevector.", "The phonons' mesh has 105 wavevectors, and a listed mode's share of the heat is that of all its equivalent wavevectors together. The modes nearest Γ also stand for the longer waves that the mesh misses, so their shares, and those of the lowest frequencies, depend on the mesh.", "Tunnelling between branches is in the conductivity, and is left out of the shares of the heat and of the medians.", "An element's sites are numbered in the order in which the structure lists them.", "Wavevectors q are in the reciprocal axes of the conventional cell.", "The vibrations are calculated without spin–orbit coupling, which can shift them with such heavy atoms.", "The remaining notes are on the crystal's structure and ground state.", "With spin–orbit coupling a gap in r²SCAN is usually too narrow, so it needn't be nearer the real one than the gap without."], "caution": "The crystal's structure or ground state is in some doubt; see the notes after the results.", "structure": {"cell": {"a": 5.231, "b": 23.745, "c": 7.386, "beta": 134.68}, "sites": [["Sr", "4e", 0.2296, 0.1741, 0.2257], ["Sr", "4e", 0.2335, 0.1748, 0.7282], ["Sr", "4e", 0.2569, 0.5589, 0.2618], ["Bi", "4e", 0.2587, 0.5591, 0.7483], ["Al", "4e", 0.2685, 0.7397, 0.2721], ["O", "4e", 0.1585, 0.0628, 0.1522], ["O", "4e", 0.2309, 0.2496, 0.9775], ["O", "4e", 0.2662, 0.6605, 0.2693], ["O", "4e", 0.2687, 0.7497, 0.5223], ["O", "4e", 0.2804, 0.6464, 0.782], ["O", "4e", 0.3229, 0.0519, 0.7415]], "relaxed_in": "r²SCAN", "starting_structure": "a guess, made by putting other elements into another crystal's structure, and relaxing or resizing it with learned potentials"}, "values": {"conductivity_W_per_m_K": 3.4, "conductivity_by_axis_W_per_m_K": {"a": 3.8, "b": 2.7, "c": 3.9}, "principal_conductivities_W_per_m_K": [2.7, 3.6, 3.9], "isotopically_pure_conductivity_W_per_m_K": 3.4, "conductivity_in_100_nm_grains_W_per_m_K": 2.5, "conductivity_by_axis_within_one_100_nm_grain_W_per_m_K": {"a": 3.0, "b": 1.4, "c": 3.0}, "frequency_below_which_heat_is_carried_in_100_nm_grains_cm-1": {"50%": 67, "90%": 469}, "percent_of_heat_by_the_lowest_three_branches_in_100_nm_grains": 31, "lattice_thermal_diffusivity_mm2_per_s": 1.5, "isochoric_heat_capacity_MJ_per_m3_K": 2.3, "heat_carriers": {"median_free_path_nm": 25, "median_speed_km_per_s": 2.5, "median_lifetime_ps": 13, "percent_of_heat_capacity_that_carries_half_the_heat": 0.79}, "frequency_below_which_heat_is_carried_cm-1": {"50%": 51, "90%": 415}, "percent_of_heat_by_frequency_cm-1": {"0 to 50": 49, "50 to 100": 23, "100 to 150": 6, "150 to 200": 2, "200 to 250": 1, "250 to 300": 2, "300 to 350": 4, "350 to 400": 2, "400 to 450": 3, "450 to 500": 4, "over 500": 5}, "percent_of_heat_by_branch": {"1": 19, "2": 18, "3": 8, "4": 7, "5": 6, "6": 3, "7 to 132": 40}, "modes_that_carry_the_most_heat": [{"branch": 2, "at": "q = (0, 1/3, 0)", "equivalent_wavevectors": 2, "frequency_cm-1": 14, "speed_km_per_s": 3.0, "lifetime_ps": 240, "percent_of_heat": 6.1}, {"branch": 1, "at": "q = (0, 1/3, 0)", "equivalent_wavevectors": 2, "frequency_cm-1": 12, "speed_km_per_s": 2.6, "lifetime_ps": 240, "percent_of_heat": 4.7}, {"branch": 2, "at": "q = (1/7, 1/3, −1/5)", "equivalent_wavevectors": 4, "frequency_cm-1": 33, "speed_km_per_s": 2.8, "lifetime_ps": 34, "percent_of_heat": 3.7}, {"branch": 2, "at": "q = (1/7, 0, −1/5)", "equivalent_wavevectors": 2, "frequency_cm-1": 30, "speed_km_per_s": 2.8, "lifetime_ps": 45, "percent_of_heat": 3.1}, {"branch": 1, "at": "q = (1/7, 0, −1/5)", "equivalent_wavevectors": 2, "frequency_cm-1": 27, "speed_km_per_s": 2.9, "lifetime_ps": 43, "percent_of_heat": 3.0}, {"branch": 5, "at": "q = (0, 1/3, 0)", "equivalent_wavevectors": 2, "frequency_cm-1": 28, "speed_km_per_s": 2.7, "lifetime_ps": 88, "percent_of_heat": 3.0}, {"branch": 1, "at": "q = (0, 0, 1/5)", "equivalent_wavevectors": 2, "frequency_cm-1": 36, "speed_km_per_s": 2.5, "lifetime_ps": 33, "percent_of_heat": 2.0}, {"branch": 1, "at": "q = (1/7, 1/3, 0)", "equivalent_wavevectors": 4, "frequency_cm-1": 37, "speed_km_per_s": 2.5, "lifetime_ps": 18, "percent_of_heat": 2.0}], "heat_capacity_weighted_anharmonic_linewidth_percent_of_frequency": 2.5, "cubic_forces_at_classical_thermal_displacements_percent_of_harmonic": 16, "four_phonon_percent_of_heat_carrying_phonons_scattering": 5, "tunnelling_percent_of_conductivity": 13}, "ground_state": {"method": "r²SCAN", "program": "dft", "energy_above_hull_meV_per_atom": 0, "magnetic_order": "none"}, "notes_on_the_results": {"notes": ["The direction of the lowest principal value lies along b.", "The conductivity would be 4% higher without four-phonon scattering, and unchanged in the relaxation-time approximation.", "Our own correction for the longest sound waves, which phono3py's mesh samples poorly, gives 6% of the conductivity.", "The grains' walls are taken to scatter every phonon. The conductivity in grains includes 0.43 W/(m K) of tunnelling, which was calculated again with the walls' scattering added to the modes' widths. The values by axis within one grain include tunnelling.", "Tunnelling isn't calculated again for the mean values without four-phonon scattering and with one isotope of each element, but is held at 0.43 W/(m K).", "By the fitted force constants, the lowest optical mode at Γ is 32 cm⁻¹, moving the atoms mostly along a, with 52% of its kinetic energy on Sr (22% on Sr2 and 21% on Sr1), 23% on Bi and 19% on O; and the lowest mode of the waves that double the cell, at q = (0, 1/2, 0), is 18 cm⁻¹, moving the atoms mostly along a, with 45% of its kinetic energy on Sr (16% on Sr2 and 16% on Sr1), 34% on Bi and 16% on O. Under 40 cm⁻¹ the fit can be off by tens of cm⁻¹, and can hide a weak instability. A mode can be low because its atoms are heavy, so these shares needn't show which atom is held most loosely.", "A separate calculation of its harmonic spectrum, by frozen waves, found no imaginary mode at its own wavevectors.", "The remaining notes are on the crystal's structure and ground state.", "The ground state's band edges weren't searched for again with spin–orbit coupling, so its gap with that may be too wide.", "Without spin–orbit coupling, a wide gap in r²SCAN of an oxide of Bi is typically within about 10% of the measured edge of absorption."]}, "run_times": {"this_property": ["Drawing of randomly displaced supercells: 6 s on 4 vCPUs (AMD EPYC).", "r²SCAN single point, 74 runs: from 16 s (132 atoms, 2 k-points) to 1.9 min (220 atoms, 4 k-points) on 16 vCPUs (Intel Xeon), summing to 63 min.", "r²SCAN DFPT permittivity and Born charges with their ground state (44 atoms, 24 k-points, further k-points of its own for the field's response): 5.0 min on 16 vCPUs (Intel Xeon).", "phono3py and FourPhonon, phonon Boltzmann transport with three-phonon scattering and randomly sampled four-phonon processes, after a fit of force constants to given forces (44 atoms, 105 three-phonon q-points): 22 min on 16 vCPUs (Intel Xeon).", "Together these used 24 vCPU-hours."]}}